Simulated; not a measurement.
{"property": "segregation of a dopant, solute or vacancy to a planar fault", "host": "AlN", "host_structure": "wurtzite", "fault": "prismatic stacking fault on (1 1 -2 0), with a shift of 1/2[1 -1 0 1]", "guest": "B on a site of Al, neutral", "series": ["Guests on sites of Al at the prismatic stacking fault on (1 1 -2 0), with a shift of 1/2[1 -1 0 1] in wurtzite AlN"], "definition": "A segregation energy is that of the cell with the guest at a site, less that with it at the reference, 11.8 Å from the fault's middle. A negative one means that the fault binds the guest. The record is for this charge alone, which needn't be the stable one.", "method": "r²SCAN, with plane waves and PAW, in a fixed periodic cell of 240 sites, in which the faults lie 23 Å apart and the guest 10.0 Å from its images. The learned potential PET-MAD, which knows no charge, relaxed 24 starts, with the guest or its neighbours pushed off each site. r²SCAN relaxed every atom, from each ideal site, shaken and without symmetry. The plane waves faded out smoothly about a cutoff of 510 eV, with Gaussian smearing of 0.01 eV, and energies are taken to zero width. The k-mesh was 2×2×1, shifted off Γ. The DFT code's search for lower electronic states ran on each final structure, and included magnetic ones. HSE06 and PBEsol repeated the main sites as single points on r²SCAN's structures, at 480 and 480 eV. The structures were scaled by 1.002 for PBEsol, which brings the pure host to that functional's own volume. There is no spin–orbit coupling, and no vibration or temperature. Neighbours are listed out to 2.30 Å, or to 1.22 times the nearest one's distance if that is more.", "known_errors": "No segregation energy has been checked against a measurement. Wider or longer cells moved ten guests' energies by 0.003 eV (3%) on average, and at most by 0.019. A search with about three times the starts, and harder shakes, changed one of 32 cases drawn at random by over 0.01 eV: an interstitial H, by 0.08. None of those guests had a lone pair.", "segregation_energy_on_the_site_nearest_the_fault's_middle_eV": {"r2SCAN": -0.085, "HSE06": -0.087, "PBEsol": -0.048}, "agreement": "The methods agree on the sign. They span 0.039, or 53% of their mean size.", "lowest_site_near_the_fault": {"height_ang": -2.42, "segregation_energy_eV": {"r2SCAN": -0.262, "HSE06": -0.261, "PBEsol": -0.256}}, "sites": [{"height_ang": -0.9, "segregation_energy_eV": {"r2SCAN": -0.085, "HSE06": -0.087, "PBEsol": -0.048}, "r2SCAN": {"without_the_guest": {"neighbours_ang": "1 N at 1.863, 2 N at 1.898, 1 N at 1.947", "bader_charge_e": 2.49}, "neighbours_ang": "1 N at 1.639, 1 N at 1.646, 1 N at 1.677, 1 N at 1.750", "move_off_the_site_ang": 0.1, "bader_charge_e": 2.15, "gap_on_a_mesh_that_misses_the_band_edges_eV": 5.13}}, {"height_ang": -2.42, "segregation_energy_eV": {"r2SCAN": -0.262, "HSE06": -0.261, "PBEsol": -0.256}, "r2SCAN": {"without_the_guest": {"neighbours_ang": "1 N at 1.845, 1 N at 1.879, 2 N at 1.895", "bader_charge_e": 2.5}, "neighbours_ang": "1 N at 1.616, 2 N at 1.663, 1 N at 1.710", "move_off_the_site_ang": 0.04, "bader_charge_e": 2.2, "gap_on_a_mesh_that_misses_the_band_edges_eV": 5.16}}, {"height_ang": -3.98, "segregation_energy_eV": {"r2SCAN": 0.011}, "r2SCAN": {"without_the_guest": {"neighbours_ang": "3 N at 1.889, 1 N at 1.899", "bader_charge_e": 2.5}, "neighbours_ang": "1 N at 1.658, 2 N at 1.679, 1 N at 1.683", "move_off_the_site_ang": 0.03, "bader_charge_e": 2.18, "gap_on_a_mesh_that_misses_the_band_edges_eV": 5.17}}, {"height_ang": -5.53, "segregation_energy_eV": {"r2SCAN": -0.011}, "r2SCAN": {"without_the_guest": {"neighbours_ang": "3 N at 1.888, 1 N at 1.900", "bader_charge_e": 2.5}, "neighbours_ang": "1 N at 1.662, 1 N at 1.672, 2 N at 1.682", "move_off_the_site_ang": 0.03, "bader_charge_e": 2.18, "gap_on_a_mesh_that_misses_the_band_edges_eV": 5.19}}, {"height_ang": -10.19, "segregation_energy_eV": {"r2SCAN": 0.001}, "r2SCAN": {"without_the_guest": {"neighbours_ang": "3 N at 1.888, 1 N at 1.900", "bader_charge_e": 2.5}, "neighbours_ang": "1 N at 1.660, 3 N at 1.679", "move_off_the_site_ang": 0.03, "bader_charge_e": 2.18, "gap_on_a_mesh_that_misses_the_band_edges_eV": 5.19}}, {"height_ang": 11.75, "role": "the reference", "stands_at_eV": 0.0, "r2SCAN": {"without_the_guest": {"neighbours_ang": "3 N at 1.888, 1 N at 1.900", "bader_charge_e": 2.5}, "neighbours_ang": "1 N at 1.661, 3 N at 1.679", "move_off_the_site_ang": 0.03, "bader_charge_e": 2.18, "gap_on_a_mesh_that_misses_the_band_edges_eV": 5.19}}], "relaxation_volume_at_the_reference_from_the_cell's_pressure_r2SCAN_ang3": -10.2, "clean_fault_r2SCAN": {"energy_mJ_per_m2": 1136, "expansion_along_the_normal_ang": 0.19, "volume_for_each_site_ang3": 10.49}, "perfect_crystal_r2SCAN": {"space_group": "P6_3mc (186)", "unstrained_cell_to_which_the_indices_refer": {"a_ang": 3.107, "b_ang": 3.107, "c_ang": 4.979, "alpha": 90.0, "beta": 90.0, "gamma": 120.0}, "bulk_modulus_at_fixed_shape_and_sites_GPa": 211, "unstrained_gap_eV": 4.91}, "structures_r2SCAN": {"about": "The atoms are those nearest the guest, in Å from it, with z along the fault's normal.", "cell_ang": [[9.958, 0.0, 0.0], [0.0, 10.763, 0.0], [-2.489, 0.0, 23.493]], "at_a_height_of_-0.9_ang": ["B 0.000 0.000 0.000", "N -1.635 0.112 0.011", "N 0.564 0.854 -1.289", "N 0.574 -1.574 -0.052", "N 0.579 0.231 1.635", "Al 0.027 -1.621 1.770", "Al -2.405 -1.708 0.013", "Al -2.385 0.983 -1.467", "Al 0.031 0.057 -2.984", "Al -2.388 0.098 1.796", "Al 2.506 -1.640 -0.003", "Al 0.024 -2.588 -1.512", "Al 2.480 0.991 -1.445", "Al 0.029 2.699 -1.413", "Al 2.495 0.130 1.772", "N -1.853 -1.764 1.819", "N 3.172 0.167 0.022", "Al 0.032 1.033 3.259"], "at_the_reference": ["B 0.000 0.000 0.000", "N -1.661 -0.002 0.000", "N 0.554 0.794 1.371", "N 0.554 0.794 -1.371", "N 0.554 -1.588 0.000", "Al -2.397 0.885 1.532", "Al -2.397 0.885 -1.532", "Al -2.396 -1.773 0.000", "Al 2.484 0.871 1.508", "Al 2.484 0.871 -1.508", "Al 2.484 -1.747 0.000", "Al 0.027 -0.019 -3.042", "Al 0.027 -0.019 3.042", "Al 0.027 2.650 -1.506", "Al 0.027 2.650 1.506", "Al 0.028 -2.636 -1.535", "Al 0.028 -2.636 1.535", "N 3.152 -0.003 0.000"]}, "run_times": ["r²SCAN relaxation of the perfect crystal, in the DFT code (4 atoms): 10 s on 8 vCPUs (AMD EPYC).", "a search of a boundary's structures on the learned potential PET-MAD (60 atoms): 63 s on 16 vCPUs (AMD EPYC).", "r²SCAN relaxation of a fault, with single points of it and of the perfect crystal, in the DFT code (60 atoms): 410 s on 16 vCPUs (AMD EPYC).", "a search of a guest's sites and forms on the learned potential PET-MAD (240 atoms): 165 s on 16 vCPUs (AMD EPYC).", "r²SCAN runs of the wide cell without a guest, in the DFT code, 2 runs (240 atoms): 17 to 88 s each on 16 vCPUs (AMD EPYC, Intel Xeon).", "r²SCAN relaxation and single point of a guest at one site, in the DFT code, 6 runs (240 atoms): 130 to 494 s each on 16 vCPUs (AMD EPYC, Intel Xeon).", "HSE06 single points on r²SCAN's structures, in the DFT code (240 atoms): 2,151 s on 32 vCPUs (Intel Xeon).", "PBEsol search for the perfect crystal's volume, in the DFT code (4 atoms): 4 s on 8 vCPUs (AMD EPYC).", "PBEsol single points on r²SCAN's structures, in the DFT code, 3 runs (240 atoms): 100 to 149 s each on 16 vCPUs (Intel Xeon, Intel Xeon 6975P-C)."]}